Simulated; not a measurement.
{"series": "Competing phases: a (111) superlattice of rock-salt MgO and ZnO, stress-free", "what_changes": "the number of planes of each", "about": "These values are gathered from the members' own records, and the series may have further members that aren't given here. A pair of members is compared in the methods that have both. The methods disagree on it if two put it in opposite orders, each by more than any stated margin, and it's otherwise too close to tell if one is within that margin. Signs are counted likewise. A percentage is null where the mean size is within the margin. Agreement between methods doesn't show that they're right.", "quantities": [{"quantity": "its energy over the compounds into which it could split, in meV per formula unit", "methods_and_checks": ["DFT in VASP at 0 K, in small ordered cells, from structures that the learned potential PET-MAD proposed. Each functional has its own relaxations, but for HSE06, which is on the r²SCAN+rVV10 structures. For such cells it has no check against measurements."], "members": [{"member": "3 and 1", "r²SCAN+rVV10": 38.0, "PBEsol": 53.4, "LDA": 51.5, "HSE06": 65.6}, {"member": "2 and 1", "r²SCAN+rVV10": 50.0, "PBEsol": 70.9, "LDA": 68.3, "HSE06": 87.2}, {"member": "1 and 1", "r²SCAN+rVV10": 73.5, "PBEsol": 105.5, "LDA": 101.4, "HSE06": 128.9}, {"member": "2 and 2", "r²SCAN+rVV10": 75.1, "PBEsol": 109.6, "LDA": 105.5, "HSE06": 133.1}], "agreement": {"margin": 1.5, "all methods": {"on_each_member's_sign": {"agree": 4, "disagree": 0}, "on_each_pair's_order": {"agree": 6, "disagree": 0}}, "PBEsol against r²SCAN+rVV10": {"on_each_member's_sign": {"agree": 4, "disagree": 0}, "on_each_pair's_order": {"agree": 6, "disagree": 0}, "mean_difference": 25.7, "mean_absolute_difference_as_percent_of_the_mean_size": 43.4, "mean_absolute_difference_in_changes_between_members_as_percent_of_their_mean_size": 50.7}, "LDA against r²SCAN+rVV10": {"on_each_member's_sign": {"agree": 4, "disagree": 0}, "on_each_pair's_order": {"agree": 6, "disagree": 0}, "mean_difference": 22.5, "mean_absolute_difference_as_percent_of_the_mean_size": 38.1, "mean_absolute_difference_in_changes_between_members_as_percent_of_their_mean_size": 44.7}, "HSE06 against r²SCAN+rVV10": {"on_each_member's_sign": {"agree": 4, "disagree": 0}, "on_each_pair's_order": {"agree": 6, "disagree": 0}, "mean_difference": 44.5, "mean_absolute_difference_as_percent_of_the_mean_size": 75.3, "mean_absolute_difference_in_changes_between_members_as_percent_of_their_mean_size": 81.2}}}]}